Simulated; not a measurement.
{"series": "Thermal ALD on NiAl(100) with Al(CH3)2Cl and then H2", "what_changes": "the metal's precursor", "about": "These values are gathered from the members' own records, and the series may have further members that aren't given here. A pair of members is compared in the methods that have both. The methods disagree on it if two put it in opposite orders, each by more than any stated margin, and it's otherwise too close to tell if one is within that margin. Signs are counted likewise. A percentage is null where the mean size is within the margin. Agreement between methods doesn't show that they're right.", "quantities": [{"quantity": "the lowest temperature at which the film grows, limited or not, in K", "methods_and_checks": ["Our own mean-field simulations of thermal ALD on one face of the film, every 25 °C from 50 to 650 °C, with rate constants from plane-wave DFT: rev-vdW-DF2's structures and vibrations, and each functional's single points. Doses are 10 Pa of the precursor for 2 s and 100 Pa of each co-reactant for 10 s. optB88-vdW is close kin to rev-vdW-DF2, and RPBE has no dispersion, which can give a molecule a false barrier to landing. The model has only the film's own surface and buries free carbon only where a quantity says so, so it can miss the decomposition that ends a real window. It assumes that by-products never return, so that an uphill cycle can run, that a dose of Si or B limits itself, and that just one layer of a compound film can react in a cycle, and mixes freely. It also assumes that H and a co-reactant's own species don't crowd the precursor's, though in DFT's layers they do. Many windows rest on that, so a note gives rev-vdW-DF2's value with shared crowding where it differs. Each cycle has its own list of steps, whose choice can change a carbon-bearing precursor's growth hundreds of times, and decide whether there is any. A full layer can jam, since a step's products need their whole size in it, which can give a false lack of growth. Growth can be very sensitive to those sizes: making one residue 7% smaller cut one cycle's a hundredfold, and giving fragments that differ only in H their own sizes, in place of one, moved some onsets by over 200 K, in several functionals alike. Growth counts as the film's where it's near its composition, the precursor doesn't go on depositing with its residues, and no one foreign solid stays favoured, with over one atom a nm² of its foreign elements on the face, through all the doses (in unlimited growth, the precursor's) of the last cycle, or of most of the last ones where they swing. One usually is after some dose, so a real film may be impure. Growth doesn't count as self-limited where a longer dose of the precursor, or of a co-reactant with Al or Zn, was found to raise the deposit steeply, to several layers. All four functionals put every checked deposition from a halide, a carbonyl or RuO4 too far uphill, by about half of its enthalpy's mean size, so a lack of growth, or etching, may be false even where they agree. This model missed our pass mark against published processes (70% of each outcome right, and temperatures within 50 K, better than guessing their median and 75% in order). So did an earlier version, whose cases guided its changes. It ran at its own doses, on flat faces, and is fitted to no case, but wasn't built blind to any. Growth counted, self-limited or not, at any temperature that the paper tried, unless one foreign solid stayed favoured. The figures are rev-vdW-DF2's. Its new cases are too few for a pass. Of 6 processes that grew the metal, it grew it in 3, but all of those are just old cases with one more dose. In 6 that grew an oxide or a nitride, it grew no metal, but nothing else either. For 7 precursors, its temperatures of decomposition were a mean 219 K from the published ones (42% of the absolute temperature; +162 K with its sign), or 120 K (23%; +40 K) if their carbon can become graphite, against 85 K for guessing their median. Many of the published ones are only upper bounds, and one is disputed. On the old cases, which are no test of the changes, it grew the metal in 19 of the 24 that did (RPBE in 4, and rev-vdW-DF2 in 2 if every adsorbate crowds every other), and wrongly in 3 of the 11 that didn't. It was off by 78 K (16%; +58 K) in 18 lowest reported temperatures of growth, against 47 K for guessing, and by 267 K (50%; +255 K) in 8 of decomposition, or 126 K (24%; +37 K) with graphite, against 86 K. Temperatures outside 50 to 650 °C count as those ends, and without graphite 9 of the 15 precursors didn't decompose below 650 °C. Most of the processes that grew the metal burn the ligands of Ru, Rh or Ir, and none confirms the model's growth from a chloride, or of a silicide or an aluminide. The model also missed our pass mark on published processes for Co, Cu, Ni, Pt, W and four nitrides, with no silicide or aluminide among them. They were listed beforehand, but the model was then changed after runs on closely related cycles, and a few weren't calculated. In rev-vdW-DF2 it grew the metal in 13 of 15 that did (7 if every adsorbate crowds every other, and 4 in RPBE), though two of those were only a Cu precursor's own decomposition. The count stayed at 13 until more of nitrogen's steps were added, which made it 14, but that came after these results had been seen, so the gain is no test. It grew the metal in just 2 of 12 more that had been set aside as poorer tests. It grew a conducting nitride in 2 of 10 that did, and only from 450 °C. Of 28 that gave an oxide, another nitride or nothing, it wrongly grew the conductor in 11 (4 with that crowding), and nothing in 14. With O₂ or O₃ as the only co-reactant, all 12 processes of Co, Cu, Ni and W really gave oxides, but it gave the metal in 7. It was off by a mean 122 K (23% of the absolute temperature; +89 K with its sign) in 11 lowest reported temperatures of growth, most of all on the nitrides, against 79 K for guessing their median. In 11 temperatures of decomposition, many only bounds and none on Cu or Ni, it was off by 264 K (51%; +264 K), or 135 K (26%; +84 K) with graphite, against 66 K. Those figures count as 650 °C the 2 that didn't grow below that, and the 7 that didn't decompose (1 with graphite)."], "members": [{"member": "Ni(CH2CHCH2)2", "note": "None up to 923 K in rev-vdW-DF2, r²SCAN+rVV10, optB88-vdW and RPBE. Any metal from the precursor by itself grows at this compound face's rates, though it would soon cover the face, so such growth may be false. The precursor's carbon has no sink in the model's main runs, so any that stays shuts the face, and limits the growth by assumption. A lack of deposition by the precursor alone, or a window's upper end, is therefore no sign that it's stable. In the other limit, if its carbon can also become graphite with no barrier, which may be too easy, the precursor alone first goes on depositing at 575 °C in rev-vdW-DF2. Only bare C atoms and chains become graphite, so any other fragments can jam the face, and delay that by over 100 K."}, {"member": "Ni(CH2CHCH2)Cp", "note": "None up to 923 K in rev-vdW-DF2, r²SCAN+rVV10, optB88-vdW and RPBE. The cycles already deposit from 573 K in rev-vdW-DF2 (solid C) and 598 K in optB88-vdW (solid C), and only the favouring of that solid keeps this from counting. How much of it would form wasn't calculated. Any metal from the precursor by itself grows at this compound face's rates, though it would soon cover the face, so such growth may be false. As the precursor lands, a ligand already lets go of much of its hold on the metal, so its binding includes that, and its first barriers aren't those of the whole molecule. Whether a search finds such a form is partly chance, and can make similar precursors' binding differ by over 2 eV. The precursor's carbon has no sink in the model's main runs, so any that stays shuts the face, and limits the growth by assumption. A lack of deposition by the precursor alone, or a window's upper end, is therefore no sign that it's stable. In the other limit, if its carbon can also become graphite with no barrier, which may be too easy, the precursor alone first goes on depositing at 450 °C in rev-vdW-DF2. Only bare C atoms and chains become graphite, so any other fragments can jam the face, and delay that by over 100 K. At 300 °C in optB88-vdW, where no growth is given, Ni starts to deposit within 200 more cycles, though perhaps not as the pure film. A functional was run so long at one temperature at most, so growth may start late at others too. In rev-vdW-DF2 at 350 to 375 °C a dose converts or removes nearly all of the main solid in the one layer within reach, so with a deeper reach it might go on. Near or below the simulated amounts of C*, DFT's layers rebuild the face or react, so their saturation is unsure, and a real face may go on reacting."}, {"member": "Ni(CO)4", "note": "None up to 923 K in rev-vdW-DF2, r²SCAN+rVV10, optB88-vdW and RPBE. The cycles already deposit from 673 K in rev-vdW-DF2 (solid C), 623 K in r²SCAN+rVV10 (solid C) and 623 K in optB88-vdW (solid C), and only the favouring of that solid keeps this from counting. How much of it would form wasn't calculated. Any metal from the precursor by itself grows at this compound face's rates, though it would soon cover the face, so such growth may be false. The precursor's carbon has no sink in the model's main runs, so any that stays shuts the face, and limits the growth by assumption. A lack of deposition by the precursor alone, or a window's upper end, is therefore no sign that it's stable. In the other limit, if its carbon can also become graphite with no barrier, which may be too easy, the precursor alone first goes on depositing at 125 °C in rev-vdW-DF2. Only bare C atoms and chains become graphite, so any other fragments can jam the face, and delay that by over 100 K. In rev-vdW-DF2 at 375 to 400 °C a dose converts or removes nearly all of the main solid in the one layer within reach, so with a deeper reach it might go on. Near or below the simulated amounts of O*, DFT's layers rebuild the face or react, so their saturation is unsure, and a real face may go on reacting."}, {"member": "Ni(EtCp)2", "note": "None up to 923 K in rev-vdW-DF2, r²SCAN+rVV10, optB88-vdW and RPBE. The precursor's carbon has no sink in the model's main runs, so any that stays shuts the face, and limits the growth by assumption. A lack of deposition by the precursor alone, or a window's upper end, is therefore no sign that it's stable. In the other limit, if its carbon can also become graphite with no barrier, which may be too easy, the precursor alone first goes on depositing at 400 °C in rev-vdW-DF2. Only bare C atoms and chains become graphite, so any other fragments can jam the face, and delay that by over 100 K."}, {"member": "Ni(Me-amd)2", "note": "None up to 923 K in rev-vdW-DF2, r²SCAN+rVV10, optB88-vdW and RPBE. How much of it would form wasn't calculated. Any metal from the precursor by itself grows at this compound face's rates, though it would soon cover the face, so such growth may be false. As the precursor lands, a ligand already lets go of much of its hold on the metal, so its binding includes that, and its first barriers aren't those of the whole molecule. Whether a search finds such a form is partly chance, and can make similar precursors' binding differ by over 2 eV. The precursor's carbon has no sink in the model's main runs, so any that stays shuts the face, and limits the growth by assumption. A lack of deposition by the precursor alone, or a window's upper end, is therefore no sign that it's stable. In the other limit, if its carbon can also become graphite with no barrier, which may be too easy, the precursor alone first goes on depositing at 50 °C in rev-vdW-DF2. Only bare C atoms and chains become graphite, so any other fragments can jam the face, and delay that by over 100 K. Growth counts as self-limited at 275 °C in r²SCAN+rVV10, though it's unlimited at a lower temperature. Only thresholds tell the two apart, so it may still rise in step with the dose. "}, {"member": "Ni(acac)2", "note": "None up to 923 K in rev-vdW-DF2, r²SCAN+rVV10, optB88-vdW and RPBE. As the precursor lands, a ligand already lets go of much of its hold on the metal, so its binding includes that, and its first barriers aren't those of the whole molecule. Whether a search finds such a form is partly chance, and can make similar precursors' binding differ by over 2 eV. The precursor's carbon has no sink in the model's main runs, so any that stays shuts the face, and limits the growth by assumption. A lack of deposition by the precursor alone, or a window's upper end, is therefore no sign that it's stable. In the other limit, if its carbon can also become graphite with no barrier, which may be too easy, the precursor alone still stops up to 650 °C in rev-vdW-DF2. Other residues, or fragments that don't reach bare C, can still shut the face, so that is no sign of stability either. At 375 °C in rev-vdW-DF2 the cycles don't settle, but swing, and their mean is given. Such swings need the model's uniform layer, and may not be real. Near or below the simulated amounts of O*, DFT's layers rebuild the face or react, so their saturation is unsure, and a real face may go on reacting."}, {"member": "Ni(dmap)2", "note": "None up to 923 K in r²SCAN+rVV10 and RPBE. With shared crowding, none. The cycles already deposit from 773 K in r²SCAN+rVV10 (solid Al2O3) and 498 K in RPBE (solid C), and only the favouring of that solid keeps this from counting. How much of it would form wasn't calculated. Any metal from the precursor by itself grows at this compound face's rates, though it would soon cover the face, so such growth may be false. As the precursor lands, a ligand already lets go of much of its hold on the metal, so its binding includes that, and its first barriers aren't those of the whole molecule. Whether a search finds such a form is partly chance, and can make similar precursors' binding differ by over 2 eV. The precursor's carbon has no sink in the model's main runs, so any that stays shuts the face, and limits the growth by assumption. A lack of deposition by the precursor alone, or a window's upper end, is therefore no sign that it's stable. In the other limit, if its carbon can also become graphite with no barrier, which may be too easy, the precursor alone first goes on depositing at 50 °C in rev-vdW-DF2. Only bare C atoms and chains become graphite, so any other fragments can jam the face, and delay that by over 100 K. Near or below the simulated amounts of O*, DFT's layers rebuild the face or react, so their saturation is unsure, and a real face may go on reacting.", "rev-vdW-DF2": 873.0, "optB88-vdW": 873.0}, {"member": "Ni(iPr-amd)2", "note": "None up to 923 K in rev-vdW-DF2, r²SCAN+rVV10, optB88-vdW and RPBE. The precursor's carbon has no sink in the model's main runs, so any that stays shuts the face, and limits the growth by assumption. A lack of deposition by the precursor alone, or a window's upper end, is therefore no sign that it's stable. In the other limit, if its carbon can also become graphite with no barrier, which may be too easy, the precursor alone still stops up to 650 °C in rev-vdW-DF2. Other residues, or fragments that don't reach bare C, can still shut the face, so that is no sign of stability either. In rev-vdW-DF2 the equations couldn't be integrated at some temperatures up to 400 °C, which count as giving no growth."}, {"member": "Ni(iPr-dad)2", "note": "None up to 923 K in rev-vdW-DF2, r²SCAN+rVV10, optB88-vdW and RPBE. The precursor's carbon has no sink in the model's main runs, so any that stays shuts the face, and limits the growth by assumption. A lack of deposition by the precursor alone, or a window's upper end, is therefore no sign that it's stable. In the other limit, if its carbon can also become graphite with no barrier, which may be too easy, the precursor alone still stops up to 650 °C in rev-vdW-DF2. Other residues, or fragments that don't reach bare C, can still shut the face, so that is no sign of stability either. No calculated solid limits how fast AlHCl2 can leave, so that volatility is assumed. Near or below the simulated amounts of C*, DFT's layers rebuild the face or react, so their saturation is unsure, and a real face may go on reacting."}, {"member": "Ni(tmeda)Cl2", "note": "None up to 923 K in rev-vdW-DF2, r²SCAN+rVV10, optB88-vdW and RPBE. With shared crowding, 923 K. The cycles already deposit from 573 K in rev-vdW-DF2 (solid C), 523 K in optB88-vdW (solid C) and 498 K in RPBE (solid C), and only the favouring of that solid keeps this from counting. How much of it would form wasn't calculated. Any metal from the precursor by itself grows at this compound face's rates, though it would soon cover the face, so such growth may be false. As the precursor lands, a ligand already lets go of much of its hold on the metal, so its binding includes that, and its first barriers aren't those of the whole molecule. Whether a search finds such a form is partly chance, and can make similar precursors' binding differ by over 2 eV. The precursor's carbon has no sink in the model's main runs, so any that stays shuts the face, and limits the growth by assumption. A lack of deposition by the precursor alone, or a window's upper end, is therefore no sign that it's stable. In the other limit, if its carbon can also become graphite with no barrier, which may be too easy, the precursor alone first goes on depositing at 350 °C in rev-vdW-DF2. Only bare C atoms and chains become graphite, so any other fragments can jam the face, and delay that by over 100 K. Each functional takes free Ni(tmeda)Cl2 at its own lowest spin, with 0 unpaired electrons in rev-vdW-DF2, but 2 in r²SCAN+rVV10 and 2 in RPBE. On the face they all began from rev-vdW-DF2's spin, so one that favours another may bind it too weakly, by up to several tenths of an eV. Near or below the simulated amounts of C*, DFT's layers rebuild the face or react, so their saturation is unsure, and a real face may go on reacting."}, {"member": "NiCl2", "note": "None up to 923 K in RPBE. With shared crowding, 598 K. How much of it would form wasn't calculated. At 300 °C rev-vdW-DF2 favours solid NiCl2 after NiCl2, by 0.06 eV an atom; and C after Al(CH3)2Cl, by 1.59 eV an atom; and C after H2, by 0.80 eV an atom. The model keeps such atoms on top, for another dose to remove, so a real film may be less pure, or that solid. For this halide the functionals may err downhill. rev-vdW-DF2's enthalpy of NiCl2(g) → Ni(s) + Cl2(g) at 25 °C is 0.29 eV, 63% under CCSD(T)'s 0.78 (which uses the metal's measured sublimation), and optB88-vdW's is near it. So their growth, above all by the precursor alone, may be false or begin too cold. Any metal from the precursor by itself grows at this compound face's rates, though it would soon cover the face, so such growth may be false. In rev-vdW-DF2 NiCl2's dose is over 10,000 times its vapour pressure at 50 to 275 °C, so it would probably just condense there. The model doesn't let it, so any growth there may be false. In rev-vdW-DF2 at 275 to 400 °C a dose converts or removes nearly all of the main solid in the one layer within reach, so with a deeper reach it might go on. Near or below the simulated amounts of C*, DFT's layers rebuild the face or react, so their saturation is unsure, and a real face may go on reacting.", "rev-vdW-DF2": 573.0, "r²SCAN+rVV10": 548.0, "optB88-vdW": 573.0}, {"member": "NiCp(NO)", "note": "None up to 923 K in rev-vdW-DF2, r²SCAN+rVV10, optB88-vdW and RPBE. Any metal from the precursor by itself grows at this compound face's rates, though it would soon cover the face, so such growth may be false. As the precursor lands, a ligand already lets go of much of its hold on the metal, so its binding includes that, and its first barriers aren't those of the whole molecule. Whether a search finds such a form is partly chance, and can make similar precursors' binding differ by over 2 eV. The precursor's carbon has no sink in the model's main runs, so any that stays shuts the face, and limits the growth by assumption. A lack of deposition by the precursor alone, or a window's upper end, is therefore no sign that it's stable. In the other limit, if its carbon can also become graphite with no barrier, which may be too easy, the precursor alone still stops up to 650 °C in rev-vdW-DF2. Other residues, or fragments that don't reach bare C, can still shut the face, so that is no sign of stability either. Growth counts as self-limited at 625 to 650 °C in optB88-vdW, but may not be saturated, since at up to 100 K less the deposit rises steeply with a longer dose. Near or below the simulated amounts of C* and O*, DFT's layers rebuild the face or react, so their saturation is unsure, and a real face may go on reacting."}], "agreement": {"margin": 25.0, "all methods": {"on_each_member's_sign": {"agree": 2, "disagree": 0}, "on_each_pair's_order": {"agree": 1, "disagree": 0}}, "optB88-vdW against rev-vdW-DF2": {"on_each_member's_sign": {"agree": 2, "disagree": 0}, "on_each_pair's_order": {"agree": 1, "disagree": 0}, "mean_difference": 0.0, "mean_absolute_difference_as_percent_of_the_mean_size": 0.0, "mean_absolute_difference_in_changes_between_members_as_percent_of_their_mean_size": 0.0}}}, {"quantity": "the lowest temperature at which the precursor by itself goes on depositing its metal, or a carbide, nitride, oxide or phosphide of it, in K", "methods_and_checks": ["Our own mean-field simulations of thermal ALD on one face of the film, every 25 °C from 50 to 650 °C, with rate constants from plane-wave DFT: rev-vdW-DF2's structures and vibrations, and each functional's single points. Doses are 10 Pa of the precursor for 2 s and 100 Pa of each co-reactant for 10 s. optB88-vdW is close kin to rev-vdW-DF2, and RPBE has no dispersion, which can give a molecule a false barrier to landing. The model has only the film's own surface and buries free carbon only where a quantity says so, so it can miss the decomposition that ends a real window. It assumes that by-products never return, so that an uphill cycle can run, that a dose of Si or B limits itself, and that just one layer of a compound film can react in a cycle, and mixes freely. It also assumes that H and a co-reactant's own species don't crowd the precursor's, though in DFT's layers they do. Many windows rest on that, so a note gives rev-vdW-DF2's value with shared crowding where it differs. Each cycle has its own list of steps, whose choice can change a carbon-bearing precursor's growth hundreds of times, and decide whether there is any. A full layer can jam, since a step's products need their whole size in it, which can give a false lack of growth. Growth can be very sensitive to those sizes: making one residue 7% smaller cut one cycle's a hundredfold, and giving fragments that differ only in H their own sizes, in place of one, moved some onsets by over 200 K, in several functionals alike. Growth counts as the film's where it's near its composition, the precursor doesn't go on depositing with its residues, and no one foreign solid stays favoured, with over one atom a nm² of its foreign elements on the face, through all the doses (in unlimited growth, the precursor's) of the last cycle, or of most of the last ones where they swing. One usually is after some dose, so a real film may be impure. Growth doesn't count as self-limited where a longer dose of the precursor, or of a co-reactant with Al or Zn, was found to raise the deposit steeply, to several layers. All four functionals put every checked deposition from a halide, a carbonyl or RuO4 too far uphill, by about half of its enthalpy's mean size, so a lack of growth, or etching, may be false even where they agree. This model missed our pass mark against published processes (70% of each outcome right, and temperatures within 50 K, better than guessing their median and 75% in order). So did an earlier version, whose cases guided its changes. It ran at its own doses, on flat faces, and is fitted to no case, but wasn't built blind to any. Growth counted, self-limited or not, at any temperature that the paper tried, unless one foreign solid stayed favoured. The figures are rev-vdW-DF2's. Its new cases are too few for a pass. Of 6 processes that grew the metal, it grew it in 3, but all of those are just old cases with one more dose. In 6 that grew an oxide or a nitride, it grew no metal, but nothing else either. For 7 precursors, its temperatures of decomposition were a mean 219 K from the published ones (42% of the absolute temperature; +162 K with its sign), or 120 K (23%; +40 K) if their carbon can become graphite, against 85 K for guessing their median. Many of the published ones are only upper bounds, and one is disputed. On the old cases, which are no test of the changes, it grew the metal in 19 of the 24 that did (RPBE in 4, and rev-vdW-DF2 in 2 if every adsorbate crowds every other), and wrongly in 3 of the 11 that didn't. It was off by 78 K (16%; +58 K) in 18 lowest reported temperatures of growth, against 47 K for guessing, and by 267 K (50%; +255 K) in 8 of decomposition, or 126 K (24%; +37 K) with graphite, against 86 K. Temperatures outside 50 to 650 °C count as those ends, and without graphite 9 of the 15 precursors didn't decompose below 650 °C. Most of the processes that grew the metal burn the ligands of Ru, Rh or Ir, and none confirms the model's growth from a chloride, or of a silicide or an aluminide. The model also missed our pass mark on published processes for Co, Cu, Ni, Pt, W and four nitrides, with no silicide or aluminide among them. They were listed beforehand, but the model was then changed after runs on closely related cycles, and a few weren't calculated. In rev-vdW-DF2 it grew the metal in 13 of 15 that did (7 if every adsorbate crowds every other, and 4 in RPBE), though two of those were only a Cu precursor's own decomposition. The count stayed at 13 until more of nitrogen's steps were added, which made it 14, but that came after these results had been seen, so the gain is no test. It grew the metal in just 2 of 12 more that had been set aside as poorer tests. It grew a conducting nitride in 2 of 10 that did, and only from 450 °C. Of 28 that gave an oxide, another nitride or nothing, it wrongly grew the conductor in 11 (4 with that crowding), and nothing in 14. With O₂ or O₃ as the only co-reactant, all 12 processes of Co, Cu, Ni and W really gave oxides, but it gave the metal in 7. It was off by a mean 122 K (23% of the absolute temperature; +89 K with its sign) in 11 lowest reported temperatures of growth, most of all on the nitrides, against 79 K for guessing their median. In 11 temperatures of decomposition, many only bounds and none on Cu or Ni, it was off by 264 K (51%; +264 K), or 135 K (26%; +84 K) with graphite, against 66 K. Those figures count as 650 °C the 2 that didn't grow below that, and the 7 that didn't decompose (1 with graphite)."], "members": [{"member": "Ni(CH2CHCH2)2", "note": "With shared crowding, 823 K. Any metal from the precursor by itself grows at this compound face's rates, though it would soon cover the face, so such growth may be false. The precursor's carbon has no sink in the model's main runs, so any that stays shuts the face, and limits the growth by assumption. A lack of deposition by the precursor alone, or a window's upper end, is therefore no sign that it's stable. In the other limit, if its carbon can also become graphite with no barrier, which may be too easy, the precursor alone first goes on depositing at 575 °C in rev-vdW-DF2. Only bare C atoms and chains become graphite, so any other fragments can jam the face, and delay that by over 100 K.", "rev-vdW-DF2": 848.0, "r²SCAN+rVV10": 923.0, "optB88-vdW": 848.0, "RPBE": 873.0}, {"member": "Ni(CH2CHCH2)Cp", "note": "Any metal from the precursor by itself grows at this compound face's rates, though it would soon cover the face, so such growth may be false. As the precursor lands, a ligand already lets go of much of its hold on the metal, so its binding includes that, and its first barriers aren't those of the whole molecule. Whether a search finds such a form is partly chance, and can make similar precursors' binding differ by over 2 eV. The precursor's carbon has no sink in the model's main runs, so any that stays shuts the face, and limits the growth by assumption. A lack of deposition by the precursor alone, or a window's upper end, is therefore no sign that it's stable. In the other limit, if its carbon can also become graphite with no barrier, which may be too easy, the precursor alone first goes on depositing at 450 °C in rev-vdW-DF2. Only bare C atoms and chains become graphite, so any other fragments can jam the face, and delay that by over 100 K. Near or below the simulated amounts of C*, DFT's layers rebuild the face or react, so their saturation is unsure, and a real face may go on reacting.", "rev-vdW-DF2": 773.0, "r²SCAN+rVV10": 848.0, "optB88-vdW": 798.0, "RPBE": 823.0}, {"member": "Ni(CO)4", "note": "With shared crowding, 398 K. Any metal from the precursor by itself grows at this compound face's rates, though it would soon cover the face, so such growth may be false. The precursor's carbon has no sink in the model's main runs, so any that stays shuts the face, and limits the growth by assumption. A lack of deposition by the precursor alone, or a window's upper end, is therefore no sign that it's stable. In the other limit, if its carbon can also become graphite with no barrier, which may be too easy, the precursor alone first goes on depositing at 125 °C in rev-vdW-DF2. Only bare C atoms and chains become graphite, so any other fragments can jam the face, and delay that by over 100 K. Near or below the simulated amounts of O*, DFT's layers rebuild the face or react, so their saturation is unsure, and a real face may go on reacting.", "rev-vdW-DF2": 373.0, "r²SCAN+rVV10": 423.0, "optB88-vdW": 373.0, "RPBE": 523.0}, {"member": "Ni(EtCp)2", "note": "No temperature can be given in rev-vdW-DF2, r²SCAN+rVV10, optB88-vdW and RPBE. With shared crowding, 873 K. The precursor's carbon has no sink in the model's main runs, so any that stays shuts the face, and limits the growth by assumption. A lack of deposition by the precursor alone, or a window's upper end, is therefore no sign that it's stable. In the other limit, if its carbon can also become graphite with no barrier, which may be too easy, the precursor alone first goes on depositing at 400 °C in rev-vdW-DF2. Only bare C atoms and chains become graphite, so any other fragments can jam the face, and delay that by over 100 K."}, {"member": "Ni(Me-amd)2", "note": "Perhaps lower in rev-vdW-DF2. With shared crowding, 448 K. Any metal from the precursor by itself grows at this compound face's rates, though it would soon cover the face, so such growth may be false. As the precursor lands, a ligand already lets go of much of its hold on the metal, so its binding includes that, and its first barriers aren't those of the whole molecule. Whether a search finds such a form is partly chance, and can make similar precursors' binding differ by over 2 eV. The precursor's carbon has no sink in the model's main runs, so any that stays shuts the face, and limits the growth by assumption. A lack of deposition by the precursor alone, or a window's upper end, is therefore no sign that it's stable. In the other limit, if its carbon can also become graphite with no barrier, which may be too easy, the precursor alone first goes on depositing at 50 °C in rev-vdW-DF2. Only bare C atoms and chains become graphite, so any other fragments can jam the face, and delay that by over 100 K.", "r²SCAN+rVV10": 373.0, "optB88-vdW": 348.0, "RPBE": 348.0}, {"member": "Ni(acac)2", "note": "No temperature can be given in rev-vdW-DF2, r²SCAN+rVV10, optB88-vdW and RPBE. As the precursor lands, a ligand already lets go of much of its hold on the metal, so its binding includes that, and its first barriers aren't those of the whole molecule. Whether a search finds such a form is partly chance, and can make similar precursors' binding differ by over 2 eV. The precursor's carbon has no sink in the model's main runs, so any that stays shuts the face, and limits the growth by assumption. A lack of deposition by the precursor alone, or a window's upper end, is therefore no sign that it's stable. In the other limit, if its carbon can also become graphite with no barrier, which may be too easy, the precursor alone still stops up to 650 °C in rev-vdW-DF2. Other residues, or fragments that don't reach bare C, can still shut the face, so that is no sign of stability either. Near or below the simulated amounts of O*, DFT's layers rebuild the face or react, so their saturation is unsure, and a real face may go on reacting."}, {"member": "Ni(dmap)2", "note": "Perhaps lower in rev-vdW-DF2, r²SCAN+rVV10 and optB88-vdW. With shared crowding, 373 K. Any metal from the precursor by itself grows at this compound face's rates, though it would soon cover the face, so such growth may be false. As the precursor lands, a ligand already lets go of much of its hold on the metal, so its binding includes that, and its first barriers aren't those of the whole molecule. Whether a search finds such a form is partly chance, and can make similar precursors' binding differ by over 2 eV. The precursor's carbon has no sink in the model's main runs, so any that stays shuts the face, and limits the growth by assumption. A lack of deposition by the precursor alone, or a window's upper end, is therefore no sign that it's stable. In the other limit, if its carbon can also become graphite with no barrier, which may be too easy, the precursor alone first goes on depositing at 50 °C in rev-vdW-DF2. Only bare C atoms and chains become graphite, so any other fragments can jam the face, and delay that by over 100 K. Near or below the simulated amounts of O*, DFT's layers rebuild the face or react, so their saturation is unsure, and a real face may go on reacting.", "RPBE": 398.0}, {"member": "Ni(iPr-amd)2", "note": "No temperature can be given in rev-vdW-DF2, r²SCAN+rVV10, optB88-vdW and RPBE. The precursor's carbon has no sink in the model's main runs, so any that stays shuts the face, and limits the growth by assumption. A lack of deposition by the precursor alone, or a window's upper end, is therefore no sign that it's stable. In the other limit, if its carbon can also become graphite with no barrier, which may be too easy, the precursor alone still stops up to 650 °C in rev-vdW-DF2. Other residues, or fragments that don't reach bare C, can still shut the face, so that is no sign of stability either. In rev-vdW-DF2 the equations couldn't be integrated at some temperatures up to 400 °C, which count as giving no growth."}, {"member": "Ni(iPr-dad)2", "note": "No temperature can be given in rev-vdW-DF2, r²SCAN+rVV10, optB88-vdW and RPBE. The precursor's carbon has no sink in the model's main runs, so any that stays shuts the face, and limits the growth by assumption. A lack of deposition by the precursor alone, or a window's upper end, is therefore no sign that it's stable. In the other limit, if its carbon can also become graphite with no barrier, which may be too easy, the precursor alone still stops up to 650 °C in rev-vdW-DF2. Other residues, or fragments that don't reach bare C, can still shut the face, so that is no sign of stability either. Near or below the simulated amounts of C*, DFT's layers rebuild the face or react, so their saturation is unsure, and a real face may go on reacting."}, {"member": "Ni(tmeda)Cl2", "note": "With shared crowding, 648 K. Any metal from the precursor by itself grows at this compound face's rates, though it would soon cover the face, so such growth may be false. As the precursor lands, a ligand already lets go of much of its hold on the metal, so its binding includes that, and its first barriers aren't those of the whole molecule. Whether a search finds such a form is partly chance, and can make similar precursors' binding differ by over 2 eV. The precursor's carbon has no sink in the model's main runs, so any that stays shuts the face, and limits the growth by assumption. A lack of deposition by the precursor alone, or a window's upper end, is therefore no sign that it's stable. In the other limit, if its carbon can also become graphite with no barrier, which may be too easy, the precursor alone first goes on depositing at 350 °C in rev-vdW-DF2. Only bare C atoms and chains become graphite, so any other fragments can jam the face, and delay that by over 100 K. Each functional takes free Ni(tmeda)Cl2 at its own lowest spin, with 0 unpaired electrons in rev-vdW-DF2, but 2 in r²SCAN+rVV10 and 2 in RPBE. On the face they all began from rev-vdW-DF2's spin, so one that favours another may bind it too weakly, by up to several tenths of an eV. Near or below the simulated amounts of C*, DFT's layers rebuild the face or react, so their saturation is unsure, and a real face may go on reacting.", "rev-vdW-DF2": 773.0, "r²SCAN+rVV10": 848.0, "optB88-vdW": 773.0, "RPBE": 848.0}, {"member": "NiCl2", "note": "For this halide the functionals may err downhill. rev-vdW-DF2's enthalpy of NiCl2(g) → Ni(s) + Cl2(g) at 25 °C is 0.29 eV, 63% under CCSD(T)'s 0.78 (which uses the metal's measured sublimation), and optB88-vdW's is near it. So their growth, above all by the precursor alone, may be false or begin too cold. Any metal from the precursor by itself grows at this compound face's rates, though it would soon cover the face, so such growth may be false. In rev-vdW-DF2 NiCl2's dose is over 10,000 times its vapour pressure at 50 to 275 °C, so it would probably just condense there. The model doesn't let it, so any growth there may be false.", "rev-vdW-DF2": 523.0, "r²SCAN+rVV10": 923.0, "optB88-vdW": 573.0, "RPBE": 898.0}, {"member": "NiCp(NO)", "note": "No temperature can be given in r²SCAN+rVV10 and optB88-vdW. With shared crowding, none. Any metal from the precursor by itself grows at this compound face's rates, though it would soon cover the face, so such growth may be false. As the precursor lands, a ligand already lets go of much of its hold on the metal, so its binding includes that, and its first barriers aren't those of the whole molecule. Whether a search finds such a form is partly chance, and can make similar precursors' binding differ by over 2 eV. The precursor's carbon has no sink in the model's main runs, so any that stays shuts the face, and limits the growth by assumption. A lack of deposition by the precursor alone, or a window's upper end, is therefore no sign that it's stable. In the other limit, if its carbon can also become graphite with no barrier, which may be too easy, the precursor alone still stops up to 650 °C in rev-vdW-DF2. Other residues, or fragments that don't reach bare C, can still shut the face, so that is no sign of stability either. Near or below the simulated amounts of C* and O*, DFT's layers rebuild the face or react, so their saturation is unsure, and a real face may go on reacting.", "rev-vdW-DF2": 898.0, "RPBE": 923.0}]}, {"quantity": "the lowest temperature at which one dose of the precursor by itself leaves a C atom a nm² in broken ligands, in K", "methods_and_checks": ["Our own mean-field simulations of thermal ALD on one face of the film, every 25 °C from 50 to 650 °C, with rate constants from plane-wave DFT: rev-vdW-DF2's structures and vibrations, and each functional's single points. Doses are 10 Pa of the precursor for 2 s and 100 Pa of each co-reactant for 10 s. optB88-vdW is close kin to rev-vdW-DF2, and RPBE has no dispersion, which can give a molecule a false barrier to landing. The model has only the film's own surface and buries free carbon only where a quantity says so, so it can miss the decomposition that ends a real window. It assumes that by-products never return, so that an uphill cycle can run, that a dose of Si or B limits itself, and that just one layer of a compound film can react in a cycle, and mixes freely. It also assumes that H and a co-reactant's own species don't crowd the precursor's, though in DFT's layers they do. Many windows rest on that, so a note gives rev-vdW-DF2's value with shared crowding where it differs. Each cycle has its own list of steps, whose choice can change a carbon-bearing precursor's growth hundreds of times, and decide whether there is any. A full layer can jam, since a step's products need their whole size in it, which can give a false lack of growth. Growth can be very sensitive to those sizes: making one residue 7% smaller cut one cycle's a hundredfold, and giving fragments that differ only in H their own sizes, in place of one, moved some onsets by over 200 K, in several functionals alike. Growth counts as the film's where it's near its composition, the precursor doesn't go on depositing with its residues, and no one foreign solid stays favoured, with over one atom a nm² of its foreign elements on the face, through all the doses (in unlimited growth, the precursor's) of the last cycle, or of most of the last ones where they swing. One usually is after some dose, so a real film may be impure. Growth doesn't count as self-limited where a longer dose of the precursor, or of a co-reactant with Al or Zn, was found to raise the deposit steeply, to several layers. All four functionals put every checked deposition from a halide, a carbonyl or RuO4 too far uphill, by about half of its enthalpy's mean size, so a lack of growth, or etching, may be false even where they agree. This model missed our pass mark against published processes (70% of each outcome right, and temperatures within 50 K, better than guessing their median and 75% in order). So did an earlier version, whose cases guided its changes. It ran at its own doses, on flat faces, and is fitted to no case, but wasn't built blind to any. Growth counted, self-limited or not, at any temperature that the paper tried, unless one foreign solid stayed favoured. The figures are rev-vdW-DF2's. Its new cases are too few for a pass. Of 6 processes that grew the metal, it grew it in 3, but all of those are just old cases with one more dose. In 6 that grew an oxide or a nitride, it grew no metal, but nothing else either. For 7 precursors, its temperatures of decomposition were a mean 219 K from the published ones (42% of the absolute temperature; +162 K with its sign), or 120 K (23%; +40 K) if their carbon can become graphite, against 85 K for guessing their median. Many of the published ones are only upper bounds, and one is disputed. On the old cases, which are no test of the changes, it grew the metal in 19 of the 24 that did (RPBE in 4, and rev-vdW-DF2 in 2 if every adsorbate crowds every other), and wrongly in 3 of the 11 that didn't. It was off by 78 K (16%; +58 K) in 18 lowest reported temperatures of growth, against 47 K for guessing, and by 267 K (50%; +255 K) in 8 of decomposition, or 126 K (24%; +37 K) with graphite, against 86 K. Temperatures outside 50 to 650 °C count as those ends, and without graphite 9 of the 15 precursors didn't decompose below 650 °C. Most of the processes that grew the metal burn the ligands of Ru, Rh or Ir, and none confirms the model's growth from a chloride, or of a silicide or an aluminide. The model also missed our pass mark on published processes for Co, Cu, Ni, Pt, W and four nitrides, with no silicide or aluminide among them. They were listed beforehand, but the model was then changed after runs on closely related cycles, and a few weren't calculated. In rev-vdW-DF2 it grew the metal in 13 of 15 that did (7 if every adsorbate crowds every other, and 4 in RPBE), though two of those were only a Cu precursor's own decomposition. The count stayed at 13 until more of nitrogen's steps were added, which made it 14, but that came after these results had been seen, so the gain is no test. It grew the metal in just 2 of 12 more that had been set aside as poorer tests. It grew a conducting nitride in 2 of 10 that did, and only from 450 °C. Of 28 that gave an oxide, another nitride or nothing, it wrongly grew the conductor in 11 (4 with that crowding), and nothing in 14. With O₂ or O₃ as the only co-reactant, all 12 processes of Co, Cu, Ni and W really gave oxides, but it gave the metal in 7. It was off by a mean 122 K (23% of the absolute temperature; +89 K with its sign) in 11 lowest reported temperatures of growth, most of all on the nitrides, against 79 K for guessing their median. In 11 temperatures of decomposition, many only bounds and none on Cu or Ni, it was off by 264 K (51%; +264 K), or 135 K (26%; +84 K) with graphite, against 66 K. Those figures count as 650 °C the 2 that didn't grow below that, and the 7 that didn't decompose (1 with graphite)."], "members": [{"member": "Ni(CH2CHCH2)2", "note": "Perhaps lower in rev-vdW-DF2, r²SCAN+rVV10, optB88-vdW and RPBE. With shared crowding, 373 K. Any metal from the precursor by itself grows at this compound face's rates, though it would soon cover the face, so such growth may be false. The precursor's carbon has no sink in the model's main runs, so any that stays shuts the face, and limits the growth by assumption. A lack of deposition by the precursor alone, or a window's upper end, is therefore no sign that it's stable. In the other limit, if its carbon can also become graphite with no barrier, which may be too easy, the precursor alone first goes on depositing at 575 °C in rev-vdW-DF2. Only bare C atoms and chains become graphite, so any other fragments can jam the face, and delay that by over 100 K."}, {"member": "Ni(CH2CHCH2)Cp", "note": "Perhaps lower in rev-vdW-DF2, r²SCAN+rVV10, optB88-vdW and RPBE. With shared crowding, 423 K. Any metal from the precursor by itself grows at this compound face's rates, though it would soon cover the face, so such growth may be false. As the precursor lands, a ligand already lets go of much of its hold on the metal, so its binding includes that, and its first barriers aren't those of the whole molecule. Whether a search finds such a form is partly chance, and can make similar precursors' binding differ by over 2 eV. The precursor's carbon has no sink in the model's main runs, so any that stays shuts the face, and limits the growth by assumption. A lack of deposition by the precursor alone, or a window's upper end, is therefore no sign that it's stable. In the other limit, if its carbon can also become graphite with no barrier, which may be too easy, the precursor alone first goes on depositing at 450 °C in rev-vdW-DF2. Only bare C atoms and chains become graphite, so any other fragments can jam the face, and delay that by over 100 K. Near or below the simulated amounts of C*, DFT's layers rebuild the face or react, so their saturation is unsure, and a real face may go on reacting."}, {"member": "Ni(CO)4", "note": "Perhaps lower in rev-vdW-DF2, optB88-vdW and RPBE. Any metal from the precursor by itself grows at this compound face's rates, though it would soon cover the face, so such growth may be false. The precursor's carbon has no sink in the model's main runs, so any that stays shuts the face, and limits the growth by assumption. A lack of deposition by the precursor alone, or a window's upper end, is therefore no sign that it's stable. In the other limit, if its carbon can also become graphite with no barrier, which may be too easy, the precursor alone first goes on depositing at 125 °C in rev-vdW-DF2. Only bare C atoms and chains become graphite, so any other fragments can jam the face, and delay that by over 100 K. Near or below the simulated amounts of O*, DFT's layers rebuild the face or react, so their saturation is unsure, and a real face may go on reacting.", "r²SCAN+rVV10": 373.0}, {"member": "Ni(EtCp)2", "note": "Perhaps lower in rev-vdW-DF2, r²SCAN+rVV10, optB88-vdW and RPBE. The precursor's carbon has no sink in the model's main runs, so any that stays shuts the face, and limits the growth by assumption. A lack of deposition by the precursor alone, or a window's upper end, is therefore no sign that it's stable. In the other limit, if its carbon can also become graphite with no barrier, which may be too easy, the precursor alone first goes on depositing at 400 °C in rev-vdW-DF2. Only bare C atoms and chains become graphite, so any other fragments can jam the face, and delay that by over 100 K."}, {"member": "Ni(Me-amd)2", "note": "Perhaps lower in rev-vdW-DF2, r²SCAN+rVV10, optB88-vdW and RPBE. Any metal from the precursor by itself grows at this compound face's rates, though it would soon cover the face, so such growth may be false. As the precursor lands, a ligand already lets go of much of its hold on the metal, so its binding includes that, and its first barriers aren't those of the whole molecule. Whether a search finds such a form is partly chance, and can make similar precursors' binding differ by over 2 eV. The precursor's carbon has no sink in the model's main runs, so any that stays shuts the face, and limits the growth by assumption. A lack of deposition by the precursor alone, or a window's upper end, is therefore no sign that it's stable. In the other limit, if its carbon can also become graphite with no barrier, which may be too easy, the precursor alone first goes on depositing at 50 °C in rev-vdW-DF2. Only bare C atoms and chains become graphite, so any other fragments can jam the face, and delay that by over 100 K."}, {"member": "Ni(acac)2", "note": "Perhaps lower in rev-vdW-DF2, r²SCAN+rVV10, optB88-vdW and RPBE. As the precursor lands, a ligand already lets go of much of its hold on the metal, so its binding includes that, and its first barriers aren't those of the whole molecule. Whether a search finds such a form is partly chance, and can make similar precursors' binding differ by over 2 eV. The precursor's carbon has no sink in the model's main runs, so any that stays shuts the face, and limits the growth by assumption. A lack of deposition by the precursor alone, or a window's upper end, is therefore no sign that it's stable. In the other limit, if its carbon can also become graphite with no barrier, which may be too easy, the precursor alone still stops up to 650 °C in rev-vdW-DF2. Other residues, or fragments that don't reach bare C, can still shut the face, so that is no sign of stability either. Near or below the simulated amounts of O*, DFT's layers rebuild the face or react, so their saturation is unsure, and a real face may go on reacting."}, {"member": "Ni(dmap)2", "note": "Perhaps lower in optB88-vdW. With shared crowding, 373 K. Any metal from the precursor by itself grows at this compound face's rates, though it would soon cover the face, so such growth may be false. As the precursor lands, a ligand already lets go of much of its hold on the metal, so its binding includes that, and its first barriers aren't those of the whole molecule. Whether a search finds such a form is partly chance, and can make similar precursors' binding differ by over 2 eV. The precursor's carbon has no sink in the model's main runs, so any that stays shuts the face, and limits the growth by assumption. A lack of deposition by the precursor alone, or a window's upper end, is therefore no sign that it's stable. In the other limit, if its carbon can also become graphite with no barrier, which may be too easy, the precursor alone first goes on depositing at 50 °C in rev-vdW-DF2. Only bare C atoms and chains become graphite, so any other fragments can jam the face, and delay that by over 100 K. Near or below the simulated amounts of O*, DFT's layers rebuild the face or react, so their saturation is unsure, and a real face may go on reacting.", "rev-vdW-DF2": 398.0, "r²SCAN+rVV10": 423.0, "RPBE": 423.0}, {"member": "Ni(iPr-amd)2", "note": "None up to 923 K in RPBE. Perhaps lower in rev-vdW-DF2, r²SCAN+rVV10 and optB88-vdW. The precursor's carbon has no sink in the model's main runs, so any that stays shuts the face, and limits the growth by assumption. A lack of deposition by the precursor alone, or a window's upper end, is therefore no sign that it's stable. In the other limit, if its carbon can also become graphite with no barrier, which may be too easy, the precursor alone still stops up to 650 °C in rev-vdW-DF2. Other residues, or fragments that don't reach bare C, can still shut the face, so that is no sign of stability either. In rev-vdW-DF2 the equations couldn't be integrated at some temperatures up to 400 °C, which count as giving no growth."}, {"member": "Ni(iPr-dad)2", "note": "None up to 923 K in RPBE. Perhaps lower in rev-vdW-DF2, r²SCAN+rVV10 and optB88-vdW. The precursor's carbon has no sink in the model's main runs, so any that stays shuts the face, and limits the growth by assumption. A lack of deposition by the precursor alone, or a window's upper end, is therefore no sign that it's stable. In the other limit, if its carbon can also become graphite with no barrier, which may be too easy, the precursor alone still stops up to 650 °C in rev-vdW-DF2. Other residues, or fragments that don't reach bare C, can still shut the face, so that is no sign of stability either. Near or below the simulated amounts of C*, DFT's layers rebuild the face or react, so their saturation is unsure, and a real face may go on reacting."}, {"member": "Ni(tmeda)Cl2", "note": "None up to 923 K in RPBE. Perhaps lower in rev-vdW-DF2 and r²SCAN+rVV10. Any metal from the precursor by itself grows at this compound face's rates, though it would soon cover the face, so such growth may be false. As the precursor lands, a ligand already lets go of much of its hold on the metal, so its binding includes that, and its first barriers aren't those of the whole molecule. Whether a search finds such a form is partly chance, and can make similar precursors' binding differ by over 2 eV. The precursor's carbon has no sink in the model's main runs, so any that stays shuts the face, and limits the growth by assumption. A lack of deposition by the precursor alone, or a window's upper end, is therefore no sign that it's stable. In the other limit, if its carbon can also become graphite with no barrier, which may be too easy, the precursor alone first goes on depositing at 350 °C in rev-vdW-DF2. Only bare C atoms and chains become graphite, so any other fragments can jam the face, and delay that by over 100 K. Each functional takes free Ni(tmeda)Cl2 at its own lowest spin, with 0 unpaired electrons in rev-vdW-DF2, but 2 in r²SCAN+rVV10 and 2 in RPBE. On the face they all began from rev-vdW-DF2's spin, so one that favours another may bind it too weakly, by up to several tenths of an eV. Near or below the simulated amounts of C*, DFT's layers rebuild the face or react, so their saturation is unsure, and a real face may go on reacting.", "optB88-vdW": 348.0}, {"member": "NiCp(NO)", "note": "With shared crowding, 448 K. Any metal from the precursor by itself grows at this compound face's rates, though it would soon cover the face, so such growth may be false. As the precursor lands, a ligand already lets go of much of its hold on the metal, so its binding includes that, and its first barriers aren't those of the whole molecule. Whether a search finds such a form is partly chance, and can make similar precursors' binding differ by over 2 eV. The precursor's carbon has no sink in the model's main runs, so any that stays shuts the face, and limits the growth by assumption. A lack of deposition by the precursor alone, or a window's upper end, is therefore no sign that it's stable. In the other limit, if its carbon can also become graphite with no barrier, which may be too easy, the precursor alone still stops up to 650 °C in rev-vdW-DF2. Other residues, or fragments that don't reach bare C, can still shut the face, so that is no sign of stability either. Near or below the simulated amounts of C* and O*, DFT's layers rebuild the face or react, so their saturation is unsure, and a real face may go on reacting.", "rev-vdW-DF2": 698.0, "r²SCAN+rVV10": 498.0, "optB88-vdW": 848.0, "RPBE": 798.0}]}, {"quantity": "the lowest temperature at which the precursor by itself goes on depositing if its carbon can also become graphite with no barrier, in K", "methods_and_checks": ["Our own mean-field simulations of thermal ALD on one face of the film, every 25 °C from 50 to 650 °C, with rate constants from plane-wave DFT: rev-vdW-DF2's structures and vibrations, and each functional's single points. Doses are 10 Pa of the precursor for 2 s and 100 Pa of each co-reactant for 10 s. optB88-vdW is close kin to rev-vdW-DF2, and RPBE has no dispersion, which can give a molecule a false barrier to landing. The model has only the film's own surface and buries free carbon only where a quantity says so, so it can miss the decomposition that ends a real window. It assumes that by-products never return, so that an uphill cycle can run, that a dose of Si or B limits itself, and that just one layer of a compound film can react in a cycle, and mixes freely. It also assumes that H and a co-reactant's own species don't crowd the precursor's, though in DFT's layers they do. Many windows rest on that, so a note gives rev-vdW-DF2's value with shared crowding where it differs. Each cycle has its own list of steps, whose choice can change a carbon-bearing precursor's growth hundreds of times, and decide whether there is any. A full layer can jam, since a step's products need their whole size in it, which can give a false lack of growth. Growth can be very sensitive to those sizes: making one residue 7% smaller cut one cycle's a hundredfold, and giving fragments that differ only in H their own sizes, in place of one, moved some onsets by over 200 K, in several functionals alike. Growth counts as the film's where it's near its composition, the precursor doesn't go on depositing with its residues, and no one foreign solid stays favoured, with over one atom a nm² of its foreign elements on the face, through all the doses (in unlimited growth, the precursor's) of the last cycle, or of most of the last ones where they swing. One usually is after some dose, so a real film may be impure. Growth doesn't count as self-limited where a longer dose of the precursor, or of a co-reactant with Al or Zn, was found to raise the deposit steeply, to several layers. All four functionals put every checked deposition from a halide, a carbonyl or RuO4 too far uphill, by about half of its enthalpy's mean size, so a lack of growth, or etching, may be false even where they agree. This model missed our pass mark against published processes (70% of each outcome right, and temperatures within 50 K, better than guessing their median and 75% in order). So did an earlier version, whose cases guided its changes. It ran at its own doses, on flat faces, and is fitted to no case, but wasn't built blind to any. Growth counted, self-limited or not, at any temperature that the paper tried, unless one foreign solid stayed favoured. The figures are rev-vdW-DF2's. Its new cases are too few for a pass. Of 6 processes that grew the metal, it grew it in 3, but all of those are just old cases with one more dose. In 6 that grew an oxide or a nitride, it grew no metal, but nothing else either. For 7 precursors, its temperatures of decomposition were a mean 219 K from the published ones (42% of the absolute temperature; +162 K with its sign), or 120 K (23%; +40 K) if their carbon can become graphite, against 85 K for guessing their median. Many of the published ones are only upper bounds, and one is disputed. On the old cases, which are no test of the changes, it grew the metal in 19 of the 24 that did (RPBE in 4, and rev-vdW-DF2 in 2 if every adsorbate crowds every other), and wrongly in 3 of the 11 that didn't. It was off by 78 K (16%; +58 K) in 18 lowest reported temperatures of growth, against 47 K for guessing, and by 267 K (50%; +255 K) in 8 of decomposition, or 126 K (24%; +37 K) with graphite, against 86 K. Temperatures outside 50 to 650 °C count as those ends, and without graphite 9 of the 15 precursors didn't decompose below 650 °C. Most of the processes that grew the metal burn the ligands of Ru, Rh or Ir, and none confirms the model's growth from a chloride, or of a silicide or an aluminide. The model also missed our pass mark on published processes for Co, Cu, Ni, Pt, W and four nitrides, with no silicide or aluminide among them. They were listed beforehand, but the model was then changed after runs on closely related cycles, and a few weren't calculated. In rev-vdW-DF2 it grew the metal in 13 of 15 that did (7 if every adsorbate crowds every other, and 4 in RPBE), though two of those were only a Cu precursor's own decomposition. The count stayed at 13 until more of nitrogen's steps were added, which made it 14, but that came after these results had been seen, so the gain is no test. It grew the metal in just 2 of 12 more that had been set aside as poorer tests. It grew a conducting nitride in 2 of 10 that did, and only from 450 °C. Of 28 that gave an oxide, another nitride or nothing, it wrongly grew the conductor in 11 (4 with that crowding), and nothing in 14. With O₂ or O₃ as the only co-reactant, all 12 processes of Co, Cu, Ni and W really gave oxides, but it gave the metal in 7. It was off by a mean 122 K (23% of the absolute temperature; +89 K with its sign) in 11 lowest reported temperatures of growth, most of all on the nitrides, against 79 K for guessing their median. In 11 temperatures of decomposition, many only bounds and none on Cu or Ni, it was off by 264 K (51%; +264 K), or 135 K (26%; +84 K) with graphite, against 66 K. Those figures count as 650 °C the 2 that didn't grow below that, and the 7 that didn't decompose (1 with graphite)."], "members": [{"member": "Ni(CH2CHCH2)2", "note": "With shared crowding, 823 K. Any metal from the precursor by itself grows at this compound face's rates, though it would soon cover the face, so such growth may be false. The precursor's carbon has no sink in the model's main runs, so any that stays shuts the face, and limits the growth by assumption. A lack of deposition by the precursor alone, or a window's upper end, is therefore no sign that it's stable. In the other limit, if its carbon can also become graphite with no barrier, which may be too easy, the precursor alone first goes on depositing at 575 °C in rev-vdW-DF2. Only bare C atoms and chains become graphite, so any other fragments can jam the face, and delay that by over 100 K.", "rev-vdW-DF2": 848.0, "r²SCAN+rVV10": 923.0, "optB88-vdW": 848.0, "RPBE": 873.0}, {"member": "Ni(CH2CHCH2)Cp", "note": "With shared crowding, 773 K. Any metal from the precursor by itself grows at this compound face's rates, though it would soon cover the face, so such growth may be false. As the precursor lands, a ligand already lets go of much of its hold on the metal, so its binding includes that, and its first barriers aren't those of the whole molecule. Whether a search finds such a form is partly chance, and can make similar precursors' binding differ by over 2 eV. The precursor's carbon has no sink in the model's main runs, so any that stays shuts the face, and limits the growth by assumption. A lack of deposition by the precursor alone, or a window's upper end, is therefore no sign that it's stable. In the other limit, if its carbon can also become graphite with no barrier, which may be too easy, the precursor alone first goes on depositing at 450 °C in rev-vdW-DF2. Only bare C atoms and chains become graphite, so any other fragments can jam the face, and delay that by over 100 K. Near or below the simulated amounts of C*, DFT's layers rebuild the face or react, so their saturation is unsure, and a real face may go on reacting.", "rev-vdW-DF2": 723.0, "r²SCAN+rVV10": 723.0, "optB88-vdW": 698.0, "RPBE": 698.0}, {"member": "Ni(CO)4", "note": "Any metal from the precursor by itself grows at this compound face's rates, though it would soon cover the face, so such growth may be false. The precursor's carbon has no sink in the model's main runs, so any that stays shuts the face, and limits the growth by assumption. A lack of deposition by the precursor alone, or a window's upper end, is therefore no sign that it's stable. In the other limit, if its carbon can also become graphite with no barrier, which may be too easy, the precursor alone first goes on depositing at 125 °C in rev-vdW-DF2. Only bare C atoms and chains become graphite, so any other fragments can jam the face, and delay that by over 100 K. Near or below the simulated amounts of O*, DFT's layers rebuild the face or react, so their saturation is unsure, and a real face may go on reacting.", "rev-vdW-DF2": 398.0, "r²SCAN+rVV10": 448.0, "optB88-vdW": 373.0, "RPBE": 598.0}, {"member": "Ni(EtCp)2", "note": "No temperature can be given in RPBE. With shared crowding, none. The precursor's carbon has no sink in the model's main runs, so any that stays shuts the face, and limits the growth by assumption. A lack of deposition by the precursor alone, or a window's upper end, is therefore no sign that it's stable. In the other limit, if its carbon can also become graphite with no barrier, which may be too easy, the precursor alone first goes on depositing at 400 °C in rev-vdW-DF2. Only bare C atoms and chains become graphite, so any other fragments can jam the face, and delay that by over 100 K.", "rev-vdW-DF2": 673.0, "r²SCAN+rVV10": 723.0, "optB88-vdW": 673.0}, {"member": "Ni(Me-amd)2", "note": "Perhaps lower in rev-vdW-DF2. With shared crowding, 448 K. Any metal from the precursor by itself grows at this compound face's rates, though it would soon cover the face, so such growth may be false. As the precursor lands, a ligand already lets go of much of its hold on the metal, so its binding includes that, and its first barriers aren't those of the whole molecule. Whether a search finds such a form is partly chance, and can make similar precursors' binding differ by over 2 eV. The precursor's carbon has no sink in the model's main runs, so any that stays shuts the face, and limits the growth by assumption. A lack of deposition by the precursor alone, or a window's upper end, is therefore no sign that it's stable. In the other limit, if its carbon can also become graphite with no barrier, which may be too easy, the precursor alone first goes on depositing at 50 °C in rev-vdW-DF2. Only bare C atoms and chains become graphite, so any other fragments can jam the face, and delay that by over 100 K.", "r²SCAN+rVV10": 373.0, "optB88-vdW": 348.0, "RPBE": 348.0}, {"member": "Ni(acac)2", "note": "No temperature can be given in rev-vdW-DF2, r²SCAN+rVV10, optB88-vdW and RPBE. As the precursor lands, a ligand already lets go of much of its hold on the metal, so its binding includes that, and its first barriers aren't those of the whole molecule. Whether a search finds such a form is partly chance, and can make similar precursors' binding differ by over 2 eV. The precursor's carbon has no sink in the model's main runs, so any that stays shuts the face, and limits the growth by assumption. A lack of deposition by the precursor alone, or a window's upper end, is therefore no sign that it's stable. In the other limit, if its carbon can also become graphite with no barrier, which may be too easy, the precursor alone still stops up to 650 °C in rev-vdW-DF2. Other residues, or fragments that don't reach bare C, can still shut the face, so that is no sign of stability either. Near or below the simulated amounts of O*, DFT's layers rebuild the face or react, so their saturation is unsure, and a real face may go on reacting."}, {"member": "Ni(dmap)2", "note": "Perhaps lower in rev-vdW-DF2, r²SCAN+rVV10 and optB88-vdW. With shared crowding, 373 K. Any metal from the precursor by itself grows at this compound face's rates, though it would soon cover the face, so such growth may be false. As the precursor lands, a ligand already lets go of much of its hold on the metal, so its binding includes that, and its first barriers aren't those of the whole molecule. Whether a search finds such a form is partly chance, and can make similar precursors' binding differ by over 2 eV. The precursor's carbon has no sink in the model's main runs, so any that stays shuts the face, and limits the growth by assumption. A lack of deposition by the precursor alone, or a window's upper end, is therefore no sign that it's stable. In the other limit, if its carbon can also become graphite with no barrier, which may be too easy, the precursor alone first goes on depositing at 50 °C in rev-vdW-DF2. Only bare C atoms and chains become graphite, so any other fragments can jam the face, and delay that by over 100 K. Near or below the simulated amounts of O*, DFT's layers rebuild the face or react, so their saturation is unsure, and a real face may go on reacting.", "RPBE": 398.0}, {"member": "Ni(iPr-amd)2", "note": "No temperature can be given in rev-vdW-DF2, r²SCAN+rVV10, optB88-vdW and RPBE. The precursor's carbon has no sink in the model's main runs, so any that stays shuts the face, and limits the growth by assumption. A lack of deposition by the precursor alone, or a window's upper end, is therefore no sign that it's stable. In the other limit, if its carbon can also become graphite with no barrier, which may be too easy, the precursor alone still stops up to 650 °C in rev-vdW-DF2. Other residues, or fragments that don't reach bare C, can still shut the face, so that is no sign of stability either. In rev-vdW-DF2 the equations couldn't be integrated at some temperatures up to 400 °C, which count as giving no growth."}, {"member": "Ni(iPr-dad)2", "note": "No temperature can be given in rev-vdW-DF2, r²SCAN+rVV10, optB88-vdW and RPBE. The precursor's carbon has no sink in the model's main runs, so any that stays shuts the face, and limits the growth by assumption. A lack of deposition by the precursor alone, or a window's upper end, is therefore no sign that it's stable. In the other limit, if its carbon can also become graphite with no barrier, which may be too easy, the precursor alone still stops up to 650 °C in rev-vdW-DF2. Other residues, or fragments that don't reach bare C, can still shut the face, so that is no sign of stability either. Near or below the simulated amounts of C*, DFT's layers rebuild the face or react, so their saturation is unsure, and a real face may go on reacting."}, {"member": "Ni(tmeda)Cl2", "note": "With shared crowding, 648 K. Any metal from the precursor by itself grows at this compound face's rates, though it would soon cover the face, so such growth may be false. As the precursor lands, a ligand already lets go of much of its hold on the metal, so its binding includes that, and its first barriers aren't those of the whole molecule. Whether a search finds such a form is partly chance, and can make similar precursors' binding differ by over 2 eV. The precursor's carbon has no sink in the model's main runs, so any that stays shuts the face, and limits the growth by assumption. A lack of deposition by the precursor alone, or a window's upper end, is therefore no sign that it's stable. In the other limit, if its carbon can also become graphite with no barrier, which may be too easy, the precursor alone first goes on depositing at 350 °C in rev-vdW-DF2. Only bare C atoms and chains become graphite, so any other fragments can jam the face, and delay that by over 100 K. Each functional takes free Ni(tmeda)Cl2 at its own lowest spin, with 0 unpaired electrons in rev-vdW-DF2, but 2 in r²SCAN+rVV10 and 2 in RPBE. On the face they all began from rev-vdW-DF2's spin, so one that favours another may bind it too weakly, by up to several tenths of an eV. Near or below the simulated amounts of C*, DFT's layers rebuild the face or react, so their saturation is unsure, and a real face may go on reacting.", "rev-vdW-DF2": 623.0, "r²SCAN+rVV10": 648.0, "optB88-vdW": 623.0, "RPBE": 848.0}, {"member": "NiCp(NO)", "note": "No temperature can be given in rev-vdW-DF2, r²SCAN+rVV10, optB88-vdW and RPBE. Any metal from the precursor by itself grows at this compound face's rates, though it would soon cover the face, so such growth may be false. As the precursor lands, a ligand already lets go of much of its hold on the metal, so its binding includes that, and its first barriers aren't those of the whole molecule. Whether a search finds such a form is partly chance, and can make similar precursors' binding differ by over 2 eV. The precursor's carbon has no sink in the model's main runs, so any that stays shuts the face, and limits the growth by assumption. A lack of deposition by the precursor alone, or a window's upper end, is therefore no sign that it's stable. In the other limit, if its carbon can also become graphite with no barrier, which may be too easy, the precursor alone still stops up to 650 °C in rev-vdW-DF2. Other residues, or fragments that don't reach bare C, can still shut the face, so that is no sign of stability either. Near or below the simulated amounts of C* and O*, DFT's layers rebuild the face or react, so their saturation is unsure, and a real face may go on reacting."}]}, {"quantity": "the width of the film's window of self-limited growth up to 400 °C, in K (25 for each temperature in it)", "methods_and_checks": ["Our own mean-field simulations of thermal ALD on one face of the film, every 25 °C from 50 to 650 °C, with rate constants from plane-wave DFT: rev-vdW-DF2's structures and vibrations, and each functional's single points. Doses are 10 Pa of the precursor for 2 s and 100 Pa of each co-reactant for 10 s. optB88-vdW is close kin to rev-vdW-DF2, and RPBE has no dispersion, which can give a molecule a false barrier to landing. The model has only the film's own surface and buries free carbon only where a quantity says so, so it can miss the decomposition that ends a real window. It assumes that by-products never return, so that an uphill cycle can run, that a dose of Si or B limits itself, and that just one layer of a compound film can react in a cycle, and mixes freely. It also assumes that H and a co-reactant's own species don't crowd the precursor's, though in DFT's layers they do. Many windows rest on that, so a note gives rev-vdW-DF2's value with shared crowding where it differs. Each cycle has its own list of steps, whose choice can change a carbon-bearing precursor's growth hundreds of times, and decide whether there is any. A full layer can jam, since a step's products need their whole size in it, which can give a false lack of growth. Growth can be very sensitive to those sizes: making one residue 7% smaller cut one cycle's a hundredfold, and giving fragments that differ only in H their own sizes, in place of one, moved some onsets by over 200 K, in several functionals alike. Growth counts as the film's where it's near its composition, the precursor doesn't go on depositing with its residues, and no one foreign solid stays favoured, with over one atom a nm² of its foreign elements on the face, through all the doses (in unlimited growth, the precursor's) of the last cycle, or of most of the last ones where they swing. One usually is after some dose, so a real film may be impure. Growth doesn't count as self-limited where a longer dose of the precursor, or of a co-reactant with Al or Zn, was found to raise the deposit steeply, to several layers. All four functionals put every checked deposition from a halide, a carbonyl or RuO4 too far uphill, by about half of its enthalpy's mean size, so a lack of growth, or etching, may be false even where they agree. This model missed our pass mark against published processes (70% of each outcome right, and temperatures within 50 K, better than guessing their median and 75% in order). So did an earlier version, whose cases guided its changes. It ran at its own doses, on flat faces, and is fitted to no case, but wasn't built blind to any. Growth counted, self-limited or not, at any temperature that the paper tried, unless one foreign solid stayed favoured. The figures are rev-vdW-DF2's. Its new cases are too few for a pass. Of 6 processes that grew the metal, it grew it in 3, but all of those are just old cases with one more dose. In 6 that grew an oxide or a nitride, it grew no metal, but nothing else either. For 7 precursors, its temperatures of decomposition were a mean 219 K from the published ones (42% of the absolute temperature; +162 K with its sign), or 120 K (23%; +40 K) if their carbon can become graphite, against 85 K for guessing their median. Many of the published ones are only upper bounds, and one is disputed. On the old cases, which are no test of the changes, it grew the metal in 19 of the 24 that did (RPBE in 4, and rev-vdW-DF2 in 2 if every adsorbate crowds every other), and wrongly in 3 of the 11 that didn't. It was off by 78 K (16%; +58 K) in 18 lowest reported temperatures of growth, against 47 K for guessing, and by 267 K (50%; +255 K) in 8 of decomposition, or 126 K (24%; +37 K) with graphite, against 86 K. Temperatures outside 50 to 650 °C count as those ends, and without graphite 9 of the 15 precursors didn't decompose below 650 °C. Most of the processes that grew the metal burn the ligands of Ru, Rh or Ir, and none confirms the model's growth from a chloride, or of a silicide or an aluminide. The model also missed our pass mark on published processes for Co, Cu, Ni, Pt, W and four nitrides, with no silicide or aluminide among them. They were listed beforehand, but the model was then changed after runs on closely related cycles, and a few weren't calculated. In rev-vdW-DF2 it grew the metal in 13 of 15 that did (7 if every adsorbate crowds every other, and 4 in RPBE), though two of those were only a Cu precursor's own decomposition. The count stayed at 13 until more of nitrogen's steps were added, which made it 14, but that came after these results had been seen, so the gain is no test. It grew the metal in just 2 of 12 more that had been set aside as poorer tests. It grew a conducting nitride in 2 of 10 that did, and only from 450 °C. Of 28 that gave an oxide, another nitride or nothing, it wrongly grew the conductor in 11 (4 with that crowding), and nothing in 14. With O₂ or O₃ as the only co-reactant, all 12 processes of Co, Cu, Ni and W really gave oxides, but it gave the metal in 7. It was off by a mean 122 K (23% of the absolute temperature; +89 K with its sign) in 11 lowest reported temperatures of growth, most of all on the nitrides, against 79 K for guessing their median. In 11 temperatures of decomposition, many only bounds and none on Cu or Ni, it was off by 264 K (51%; +264 K), or 135 K (26%; +84 K) with graphite, against 66 K. Those figures count as 650 °C the 2 that didn't grow below that, and the 7 that didn't decompose (1 with graphite)."], "members": [{"member": "Ni(CH2CHCH2)2", "note": "Any metal from the precursor by itself grows at this compound face's rates, though it would soon cover the face, so such growth may be false. The precursor's carbon has no sink in the model's main runs, so any that stays shuts the face, and limits the growth by assumption. A lack of deposition by the precursor alone, or a window's upper end, is therefore no sign that it's stable. In the other limit, if its carbon can also become graphite with no barrier, which may be too easy, the precursor alone first goes on depositing at 575 °C in rev-vdW-DF2. Only bare C atoms and chains become graphite, so any other fragments can jam the face, and delay that by over 100 K.", "rev-vdW-DF2": 0.0, "r²SCAN+rVV10": 0.0, "optB88-vdW": 0.0, "RPBE": 0.0}, {"member": "Ni(CH2CHCH2)Cp", "note": "Any metal from the precursor by itself grows at this compound face's rates, though it would soon cover the face, so such growth may be false. As the precursor lands, a ligand already lets go of much of its hold on the metal, so its binding includes that, and its first barriers aren't those of the whole molecule. Whether a search finds such a form is partly chance, and can make similar precursors' binding differ by over 2 eV. The precursor's carbon has no sink in the model's main runs, so any that stays shuts the face, and limits the growth by assumption. A lack of deposition by the precursor alone, or a window's upper end, is therefore no sign that it's stable. In the other limit, if its carbon can also become graphite with no barrier, which may be too easy, the precursor alone first goes on depositing at 450 °C in rev-vdW-DF2. Only bare C atoms and chains become graphite, so any other fragments can jam the face, and delay that by over 100 K. At 300 °C in optB88-vdW, where no growth is given, Ni starts to deposit within 200 more cycles, though perhaps not as the pure film. A functional was run so long at one temperature at most, so growth may start late at others too. In rev-vdW-DF2 at 350 to 375 °C a dose converts or removes nearly all of the main solid in the one layer within reach, so with a deeper reach it might go on. Near or below the simulated amounts of C*, DFT's layers rebuild the face or react, so their saturation is unsure, and a real face may go on reacting.", "rev-vdW-DF2": 0.0, "r²SCAN+rVV10": 0.0, "optB88-vdW": 0.0, "RPBE": 0.0}, {"member": "Ni(CO)4", "note": "Any metal from the precursor by itself grows at this compound face's rates, though it would soon cover the face, so such growth may be false. The precursor's carbon has no sink in the model's main runs, so any that stays shuts the face, and limits the growth by assumption. A lack of deposition by the precursor alone, or a window's upper end, is therefore no sign that it's stable. In the other limit, if its carbon can also become graphite with no barrier, which may be too easy, the precursor alone first goes on depositing at 125 °C in rev-vdW-DF2. Only bare C atoms and chains become graphite, so any other fragments can jam the face, and delay that by over 100 K. In rev-vdW-DF2 at 375 to 400 °C a dose converts or removes nearly all of the main solid in the one layer within reach, so with a deeper reach it might go on. Near or below the simulated amounts of O*, DFT's layers rebuild the face or react, so their saturation is unsure, and a real face may go on reacting.", "rev-vdW-DF2": 0.0, "r²SCAN+rVV10": 0.0, "optB88-vdW": 0.0, "RPBE": 0.0}, {"member": "Ni(EtCp)2", "note": "The precursor's carbon has no sink in the model's main runs, so any that stays shuts the face, and limits the growth by assumption. A lack of deposition by the precursor alone, or a window's upper end, is therefore no sign that it's stable. In the other limit, if its carbon can also become graphite with no barrier, which may be too easy, the precursor alone first goes on depositing at 400 °C in rev-vdW-DF2. Only bare C atoms and chains become graphite, so any other fragments can jam the face, and delay that by over 100 K.", "rev-vdW-DF2": 0.0, "r²SCAN+rVV10": 0.0, "optB88-vdW": 0.0, "RPBE": 0.0}, {"member": "Ni(Me-amd)2", "note": "Any metal from the precursor by itself grows at this compound face's rates, though it would soon cover the face, so such growth may be false. As the precursor lands, a ligand already lets go of much of its hold on the metal, so its binding includes that, and its first barriers aren't those of the whole molecule. Whether a search finds such a form is partly chance, and can make similar precursors' binding differ by over 2 eV. The precursor's carbon has no sink in the model's main runs, so any that stays shuts the face, and limits the growth by assumption. A lack of deposition by the precursor alone, or a window's upper end, is therefore no sign that it's stable. In the other limit, if its carbon can also become graphite with no barrier, which may be too easy, the precursor alone first goes on depositing at 50 °C in rev-vdW-DF2. Only bare C atoms and chains become graphite, so any other fragments can jam the face, and delay that by over 100 K. Growth counts as self-limited at 275 °C in r²SCAN+rVV10, though it's unlimited at a lower temperature. Only thresholds tell the two apart, so it may still rise in step with the dose. ", "rev-vdW-DF2": 0.0, "r²SCAN+rVV10": 0.0, "optB88-vdW": 0.0, "RPBE": 0.0}, {"member": "Ni(acac)2", "note": "As the precursor lands, a ligand already lets go of much of its hold on the metal, so its binding includes that, and its first barriers aren't those of the whole molecule. Whether a search finds such a form is partly chance, and can make similar precursors' binding differ by over 2 eV. The precursor's carbon has no sink in the model's main runs, so any that stays shuts the face, and limits the growth by assumption. A lack of deposition by the precursor alone, or a window's upper end, is therefore no sign that it's stable. In the other limit, if its carbon can also become graphite with no barrier, which may be too easy, the precursor alone still stops up to 650 °C in rev-vdW-DF2. Other residues, or fragments that don't reach bare C, can still shut the face, so that is no sign of stability either. At 375 °C in rev-vdW-DF2 the cycles don't settle, but swing, and their mean is given. Such swings need the model's uniform layer, and may not be real. Near or below the simulated amounts of O*, DFT's layers rebuild the face or react, so their saturation is unsure, and a real face may go on reacting.", "rev-vdW-DF2": 0.0, "r²SCAN+rVV10": 0.0, "optB88-vdW": 0.0, "RPBE": 0.0}, {"member": "Ni(dmap)2", "note": "Any metal from the precursor by itself grows at this compound face's rates, though it would soon cover the face, so such growth may be false. As the precursor lands, a ligand already lets go of much of its hold on the metal, so its binding includes that, and its first barriers aren't those of the whole molecule. Whether a search finds such a form is partly chance, and can make similar precursors' binding differ by over 2 eV. The precursor's carbon has no sink in the model's main runs, so any that stays shuts the face, and limits the growth by assumption. A lack of deposition by the precursor alone, or a window's upper end, is therefore no sign that it's stable. In the other limit, if its carbon can also become graphite with no barrier, which may be too easy, the precursor alone first goes on depositing at 50 °C in rev-vdW-DF2. Only bare C atoms and chains become graphite, so any other fragments can jam the face, and delay that by over 100 K. Near or below the simulated amounts of O*, DFT's layers rebuild the face or react, so their saturation is unsure, and a real face may go on reacting.", "rev-vdW-DF2": 0.0, "r²SCAN+rVV10": 0.0, "optB88-vdW": 0.0, "RPBE": 0.0}, {"member": "Ni(iPr-amd)2", "note": "The precursor's carbon has no sink in the model's main runs, so any that stays shuts the face, and limits the growth by assumption. A lack of deposition by the precursor alone, or a window's upper end, is therefore no sign that it's stable. In the other limit, if its carbon can also become graphite with no barrier, which may be too easy, the precursor alone still stops up to 650 °C in rev-vdW-DF2. Other residues, or fragments that don't reach bare C, can still shut the face, so that is no sign of stability either. In rev-vdW-DF2 the equations couldn't be integrated at some temperatures up to 400 °C, which count as giving no growth.", "rev-vdW-DF2": 0.0, "r²SCAN+rVV10": 0.0, "optB88-vdW": 0.0, "RPBE": 0.0}, {"member": "Ni(iPr-dad)2", "note": "The precursor's carbon has no sink in the model's main runs, so any that stays shuts the face, and limits the growth by assumption. A lack of deposition by the precursor alone, or a window's upper end, is therefore no sign that it's stable. In the other limit, if its carbon can also become graphite with no barrier, which may be too easy, the precursor alone still stops up to 650 °C in rev-vdW-DF2. Other residues, or fragments that don't reach bare C, can still shut the face, so that is no sign of stability either. No calculated solid limits how fast AlHCl2 can leave, so that volatility is assumed. Near or below the simulated amounts of C*, DFT's layers rebuild the face or react, so their saturation is unsure, and a real face may go on reacting.", "rev-vdW-DF2": 0.0, "r²SCAN+rVV10": 0.0, "optB88-vdW": 0.0, "RPBE": 0.0}, {"member": "Ni(tmeda)Cl2", "note": "Any metal from the precursor by itself grows at this compound face's rates, though it would soon cover the face, so such growth may be false. As the precursor lands, a ligand already lets go of much of its hold on the metal, so its binding includes that, and its first barriers aren't those of the whole molecule. Whether a search finds such a form is partly chance, and can make similar precursors' binding differ by over 2 eV. The precursor's carbon has no sink in the model's main runs, so any that stays shuts the face, and limits the growth by assumption. A lack of deposition by the precursor alone, or a window's upper end, is therefore no sign that it's stable. In the other limit, if its carbon can also become graphite with no barrier, which may be too easy, the precursor alone first goes on depositing at 350 °C in rev-vdW-DF2. Only bare C atoms and chains become graphite, so any other fragments can jam the face, and delay that by over 100 K. Each functional takes free Ni(tmeda)Cl2 at its own lowest spin, with 0 unpaired electrons in rev-vdW-DF2, but 2 in r²SCAN+rVV10 and 2 in RPBE. On the face they all began from rev-vdW-DF2's spin, so one that favours another may bind it too weakly, by up to several tenths of an eV. Near or below the simulated amounts of C*, DFT's layers rebuild the face or react, so their saturation is unsure, and a real face may go on reacting.", "rev-vdW-DF2": 0.0, "r²SCAN+rVV10": 0.0, "optB88-vdW": 0.0, "RPBE": 0.0}, {"member": "NiCl2", "note": "At 300 °C rev-vdW-DF2 favours solid NiCl2 after NiCl2, by 0.06 eV an atom; and C after Al(CH3)2Cl, by 1.59 eV an atom; and C after H2, by 0.80 eV an atom. The model keeps such atoms on top, for another dose to remove, so a real film may be less pure, or that solid. For this halide the functionals may err downhill. rev-vdW-DF2's enthalpy of NiCl2(g) → Ni(s) + Cl2(g) at 25 °C is 0.29 eV, 63% under CCSD(T)'s 0.78 (which uses the metal's measured sublimation), and optB88-vdW's is near it. So their growth, above all by the precursor alone, may be false or begin too cold. Any metal from the precursor by itself grows at this compound face's rates, though it would soon cover the face, so such growth may be false. In rev-vdW-DF2 NiCl2's dose is over 10,000 times its vapour pressure at 50 to 275 °C, so it would probably just condense there. The model doesn't let it, so any growth there may be false. In rev-vdW-DF2 at 275 to 400 °C a dose converts or removes nearly all of the main solid in the one layer within reach, so with a deeper reach it might go on. Near or below the simulated amounts of C*, DFT's layers rebuild the face or react, so their saturation is unsure, and a real face may go on reacting.", "rev-vdW-DF2": 25.0, "optB88-vdW": 25.0, "RPBE": 0.0}, {"member": "NiCp(NO)", "note": "Any metal from the precursor by itself grows at this compound face's rates, though it would soon cover the face, so such growth may be false. As the precursor lands, a ligand already lets go of much of its hold on the metal, so its binding includes that, and its first barriers aren't those of the whole molecule. Whether a search finds such a form is partly chance, and can make similar precursors' binding differ by over 2 eV. The precursor's carbon has no sink in the model's main runs, so any that stays shuts the face, and limits the growth by assumption. A lack of deposition by the precursor alone, or a window's upper end, is therefore no sign that it's stable. In the other limit, if its carbon can also become graphite with no barrier, which may be too easy, the precursor alone still stops up to 650 °C in rev-vdW-DF2. Other residues, or fragments that don't reach bare C, can still shut the face, so that is no sign of stability either. Growth counts as self-limited at 625 to 650 °C in optB88-vdW, but may not be saturated, since at up to 100 K less the deposit rises steeply with a longer dose. Near or below the simulated amounts of C* and O*, DFT's layers rebuild the face or react, so their saturation is unsure, and a real face may go on reacting.", "rev-vdW-DF2": 0.0, "r²SCAN+rVV10": 0.0, "optB88-vdW": 0.0, "RPBE": 0.0}]}]}